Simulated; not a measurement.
{"material": "I-42d CuInS₂(110) on Pbam Bi₂Al₄O₉(010)", "family": "junctions of semiconductors and insulators", "design": {"substrate": "Bi2Al4O9", "film": "CuInS2", "fit": 1}, "method": "One abrupt interface between two stoichiometric slabs in vacuum, at 0 K, with the film strained to the substrate. Indices are on the axes of each space group's standard setting. Each crystal was relaxed beforehand in r²SCAN+rVV10 in VASP. The learned potential PET-MAD ranked its faces and endings, and with D3 chose the arrangement, and but for magnetic metals and some other magnets set the film's thinning and inner displacements and each slab's far face, which DFT holds as they are. r²SCAN+rVV10 in our DFT code (PAW, 480 eV, dipole correction) relaxed up to 6 Å on each side of the interface, and the same atoms of each slab alone, for up to three pairs of endings. The values are those of the pair with the highest work of separation less the cost of its two cuts, which is the potential's less what the bare slabs gain in DFT. Band edges are those of the unstrained bulk crystals in HSE06, plus any spin–orbit shift from r²SCAN in VASP, lined up by the atoms' potentials in each slab's middle, and followed to the interface along any field there.", "check_against_measurements": {"summary": "The valence offsets were compared with published measurements on 103 pairs, whatever face was measured, and the conduction offsets on 40, many of them derived from measured gaps. They were 0.91 and 0.93 eV off (root mean square). Half of the valence offsets were within 0.38 eV, but 19 missed by over 1 eV, and the worst by 3.9 eV. Sorted afterwards, those with a face that is said to be made neutral by a partly filled plane, or with a warning of a field, did no better than predicting no change, and those with a gap of over 6 eV were about 1.2 eV off. The work and the dipole are unchecked. About a fifth of the library was added after this comparison: most of its magnets, ordered alloys and semimetals, every crystal of over 24 atoms, and those with Pr, Nd or a noble gas.", "properties": {"valence offset": {"bar": "missed, with a mean error in a change of 0.92 eV, against a bar of 0.35 and 1.76 for predicting no change", "least_change_taken_as_resolved": "0.95 eV"}, "conduction offset": {"bar": "missed, with a mean error in a change of 0.70 eV, against a bar of 0.35 and 1.42 for predicting no change", "least_change_taken_as_resolved": "0.95 eV"}}}, "known_limit": "Our DFT code often warns that a k-mesh, which is shifted off Γ, lacks the crystal's symmetry. For 107 bulk crystals with that warning, the HSE06 gaps were within 0.1 eV of VASP's. Its effect on the slabs is untested.", "warnings": ["Only those faces of Bi₂Al₄O₉ that have small cells were tried, so it may have one of lower energy.", "Nothing tests how far the two crystals would react in time, or whether this interface could be grown. Other faces, endings or oxygen contents can give very different values."], "substrate": {"formula": "Bi2Al4O9", "space_group": "Pbam", "lattice_lengths_A": [7.695, 8.102, 5.677], "face": "(010)", "cells_in_the_ending": 1, "outer_planes_before_relaxing": "Bi, O₂ at 0.3 Å, Al at 1.4 Å, O₂ at 2.1 Å", "on_the_relaxed_bare_face": "each element's outermost atom lies at a depth of 0.0 Å for Bi, 0.3 Å for O and 1.5 Å for Al", "hse06_gap_eV": 3.86, "r2scan_rvv10_gap_without_spin_orbit_coupling_eV": 3.17, "spin_orbit_coupling_included": true, "bare_ionisation_energy_eV": 6.43, "bare_electron_affinity_eV": 2.57}, "film": {"formula": "CuInS2", "space_group": "I-42d", "lattice_lengths_A": [5.497, 5.497, 11.102], "face": "(110)", "cells_in_the_ending": 1, "outer_planes_before_relaxing": "CuInS₂, CuInS₂ at 2.1 Å", "on_the_relaxed_bare_face": "each element's outermost atom lies at a depth of 0.0 Å for S, 0.7 Å for In and 0.8 Å for Cu", "note": "The lattice lengths are the unstrained crystal's, and the bare levels the strained film's.", "hse06_gap_eV": 1.19, "r2scan_rvv10_gap_without_spin_orbit_coupling_eV": 0.36, "spin_orbit_coupling_included": true, "bare_ionisation_energy_eV": 5.83, "bare_electron_affinity_eV": 4.64}, "fit": "2 cells of CuInS₂(110) on 2 of Bi₂Al₄O₉(010), with [1-10] along [100], in 87.4 Å² and 246 atoms; the film is strained by +2.3% and −1.0% in the plane and −0.9% along its normal", "values": {"valence_offset_eV": 1.92, "conduction_offset_eV": -0.75, "work_of_separation_J_per_m2": 0.42, "shortest_distance_across_A": 2.11, "interface_dipole_eV": 1.32, "alignment": "straddling (type I), with the lower conduction edge in CuInS₂ and the higher valence edge in CuInS₂"}, "standard_errors": {}, "definitions": {"valence_offset_eV": "The film's valence edge less the substrate's.", "conduction_offset_eV": "The film's conduction edge less the substrate's.", "work_of_separation_J_per_m2": "The energy to part the interface into two relaxed slabs, with the film still strained.", "shortest_distance_across_A": "The shortest distance between an atom of the substrate and one of the film.", "interface_dipole_eV": "How far joining raises the film's levels against the substrate's, from where a common vacuum level puts them."}, "search": ["the learned potential PET-MAD, with D3's dispersion, relaxed 32 placings, and has a work of separation of 0.45 J/m² for this one", "Bi₂Al₄O₉ ends, before relaxing and in one cell of its face, in Bi, O₂ at 0.3 Å, Al at 1.4 Å, O₂ at 2.1 Å", "CuInS₂ ends, before relaxing and in one cell of its face, in CuInS₂, CuInS₂ at 2.1 Å"], "other_endings": [], "bonding": "shortest distance across 2.11 Å (Cu–O, the film's atom first); contacts within 1.17 times their covalent radii and 0.7 Å of both atoms' shortest: Cu–O 1.1 per nm² at 2.11 Å, In–O 1.1 per nm² at 2.13 Å, S–Bi 1.1 per nm² at 2.93 Å", "structure": {"cell_A": [[0.0, 7.695, 0.0], [-11.353, 0.0, 0.0], [0.0, 0.0, 57.6]], "symbols": "Bi O O Al O O Al Al O O O Al Bi O O O O Bi Al O O Al Al O O O Al Bi O O O O Bi Al O O Al Al O O O Al Bi O O O O Bi Al O O Al Al O O O Al Bi O O O O Bi Al O O Al Al O O O Al O O Bi Bi O O Al O O Al Al O O O Al Bi O O O O Bi Al O O Al Al O O O Al Bi O O O O Bi Al O O Al Al O O O Al Bi O O O O Bi Al O O Al Al O O O Al Bi O O O O Bi Al O O Al Al O O O Al O O Bi S Cu In S S Cu In S S Cu In S S Cu In S S Cu In S S Cu In S S Cu In S S Cu In S S Cu In S S Cu In S S Cu In S S Cu In S S Cu In S S Cu In S S Cu In S S Cu In S S Cu In S S Cu In S S Cu In S S Cu In S S Cu In S S Cu In S S Cu In S S Cu In S", "substrate_atoms": 150, "positions_from_the_learned_potential_A": [[-5.78, 1.95, 6.55], [-4.01, 2.85, 6.8], [-1.24, 3.17, 7.73], [-2.86, 2.62, 8.09], [-2.79, 0.83, 8.37], [-5.61, 0.73, 8.31], [-1.41, 7.64, 9.25], [-4.19, 7.62, 9.24], [-3.33, 3.44, 9.56], [-5.65, 6.53, 9.7], [-2.81, 6.43, 9.62], [-2.91, 4.88, 10.46], [-5.55, 2.69, 10.44], [-4.23, 0.92, 10.79], [-1.41, 0.93, 10.79], [-1.45, 4.78, 11.48], [-4.29, 4.86, 11.57], [-5.74, 6.42, 11.84], [-2.81, 1.15, 11.87], [-2.85, 2.78, 12.5], [-5.68, 2.75, 12.63], [-4.2, 3.85, 13.18], [-1.48, 3.85, 13.18], [-2.84, 0.0, 13.18], [-5.68, 4.95, 13.74], [-2.84, 4.91, 13.89], [-2.84, 6.55, 14.5], [-5.68, 1.28, 14.52], [-4.26, 2.87, 14.85], [-1.42, 2.87, 14.85], [-1.42, 6.72, 15.57], [-4.26, 6.72, 15.57], [-5.68, 5.13, 15.9], [-2.84, 2.7, 15.92], [-2.84, 1.06, 16.53], [-5.68, 1.1, 16.68], [-1.48, 0.0, 17.24], [-4.2, 0.0, 17.24], [-2.84, 3.85, 17.24], [-5.68, 6.59, 17.79], [-2.84, 6.64, 17.94], [-2.84, 4.99, 18.55], [-5.68, 2.56, 18.57], [-4.26, 0.97, 18.9], [-1.42, 0.97, 18.9], [-1.42, 4.82, 19.62], [-4.26, 4.82, 19.62], [-5.68, 6.41, 19.95], [-2.84, 1.14, 19.97], [-2.84, 2.79, 20.58], [-5.68, 2.75, 20.73], [-4.2, 3.85, 21.29], [-1.48, 3.85, 21.29], [-2.84, 0.0, 21.29], [-5.69, 4.93, 21.89], [-2.84, 4.9, 21.98], [-2.86, 6.53, 22.59], [-5.64, 1.29, 22.61], [-4.25, 2.89, 22.97], [-1.4, 2.87, 22.94], [-1.45, 6.74, 23.68], [-4.26, 6.73, 23.68], [-5.78, 5.01, 24.02], [-2.81, 2.81, 24.03], [-2.85, 1.23, 24.82], [-5.69, 1.13, 24.79], [-1.46, 0.06, 25.21], [-4.24, 0.03, 25.2], [-2.66, 4.21, 25.02], [-5.7, 6.82, 26.05], [-2.85, 6.87, 26.12], [-2.85, 5.12, 26.46], [-1.59, 4.69, 27.66], [-4.25, 4.71, 27.47], [-5.72, 6.03, 28.04], [-0.1, 1.95, 6.55], [-9.68, 2.85, 6.8], [-6.92, 3.17, 7.73], [-8.54, 2.62, 8.09], [-8.47, 0.83, 8.37], [-11.28, 0.73, 8.31], [-7.09, 7.64, 9.25], [-9.86, 7.62, 9.24], [-9.0, 3.44, 9.56], [-11.33, 6.53, 9.7], [-8.49, 6.43, 9.62], [-8.59, 4.88, 10.46], [-11.23, 2.69, 10.44], [-9.91, 0.92, 10.79], [-7.08, 0.93, 10.79], [-7.12, 4.78, 11.48], [-9.97, 4.86, 11.57], [-0.06, 6.42, 11.84], [-8.49, 1.15, 11.87], [-8.52, 2.78, 12.5], [0.0, 2.75, 12.63], [-9.88, 3.85, 13.18], [-7.15, 3.85, 13.18], [-8.51, 0.0, 13.18], [0.0, 4.95, 13.74], [-8.51, 4.91, 13.89], [-8.51, 6.55, 14.5], [0.0, 1.28, 14.52], [-9.93, 2.87, 14.85], [-7.1, 2.87, 14.85], [-7.1, 6.72, 15.57], [-9.93, 6.72, 15.57], [0.0, 5.13, 15.9], [-8.51, 2.7, 15.92], [-8.51, 1.06, 16.53], [0.0, 1.1, 16.68], [-7.15, 0.0, 17.24], [-9.88, 0.0, 17.24], [-8.51, 3.85, 17.24], [0.0, 6.59, 17.79], [-8.51, 6.64, 17.94], [-8.51, 4.99, 18.55], [0.0, 2.56, 18.57], [-9.93, 0.97, 18.9], [-7.1, 0.97, 18.9], [-7.1, 4.82, 19.62], [-9.93, 4.82, 19.62], [0.0, 6.41, 19.95], [-8.51, 1.14, 19.97], [-8.51, 2.79, 20.58], [0.0, 2.75, 20.73], [-9.88, 3.85, 21.29], [-7.15, 3.85, 21.29], [-8.51, 0.0, 21.29], [-0.0, 4.94, 21.89], [-8.51, 4.9, 21.98], [-8.53, 6.53, 22.58], [-11.32, 1.31, 22.63], [-9.92, 2.91, 22.99], [-7.07, 2.84, 22.92], [-7.12, 6.74, 23.67], [-9.92, 6.7, 23.7], [-0.07, 5.03, 24.02], [-8.46, 2.8, 24.03], [-8.53, 1.21, 24.83], [-11.35, 1.15, 24.78], [-7.14, 0.03, 25.21], [-9.91, 0.02, 25.22], [-8.15, 4.22, 24.98], [-0.04, 6.89, 26.08], [-8.51, 6.84, 26.15], [-8.49, 5.04, 26.48], [-7.23, 4.65, 27.66], [-10.07, 4.62, 27.05], [-11.24, 5.95, 28.02], [-6.37, 4.29, 50.91], [-10.97, 2.31, 50.25], [-11.06, 6.0, 50.29], [-0.76, 4.02, 51.05], [-3.45, 6.0, 49.01], [-1.89, 4.22, 49.09], [-7.81, 4.27, 48.92], [-3.47, 2.48, 48.79], [-0.67, 4.3, 47.11], [-4.95, 2.29, 47.02], [-10.6, 2.26, 47.0], [-6.38, 4.1, 46.88], [-3.53, 2.16, 45.19], [-2.11, 0.35, 45.07], [-2.11, 4.2, 45.07], [-3.52, 6.24, 44.96], [-6.36, 4.31, 43.26], [-10.62, 2.28, 43.15], [-4.94, 2.27, 43.14], [-0.69, 4.09, 43.03], [-3.53, 6.01, 41.33], [-2.11, 4.2, 41.22], [-2.11, 0.35, 41.22], [-3.52, 2.39, 41.11], [-0.69, 4.31, 39.4], [-4.95, 2.28, 39.29], [-10.62, 2.27, 39.29], [-6.37, 4.09, 39.18], [-3.53, 2.16, 37.48], [-2.11, 0.35, 37.36], [-2.11, 4.2, 37.37], [-3.52, 6.24, 37.25], [-6.36, 4.31, 35.55], [-10.62, 2.28, 35.44], [-4.94, 2.27, 35.44], [-0.69, 4.09, 35.32], [-3.42, 5.98, 33.77], [-1.98, 4.19, 33.39], [-2.08, 0.37, 33.5], [-3.48, 2.42, 33.42], [-0.87, 4.31, 31.4], [-4.72, 2.27, 31.48], [-10.64, 2.46, 31.48], [-6.29, 4.01, 31.43], [-3.78, 1.97, 29.44], [-2.31, 0.69, 30.38], [-2.75, 4.1, 29.32], [-3.39, 6.38, 29.99], [-0.69, 0.44, 50.91], [-5.29, 6.16, 50.25], [-5.38, 2.15, 50.29], [-6.43, 0.17, 51.05], [-9.12, 2.15, 49.01], [-7.57, 0.38, 49.09], [-2.13, 0.42, 48.92], [-9.15, 6.33, 48.79], [-6.35, 0.45, 47.11], [-10.63, 6.14, 47.02], [-4.92, 6.11, 47.0], [-0.7, 0.25, 46.88], [-9.21, 6.01, 45.19], [-7.78, 4.2, 45.07], [-7.78, 0.35, 45.07], [-9.2, 2.39, 44.96], [-0.69, 0.47, 43.26], [-4.95, 6.13, 43.15], [-10.62, 6.12, 43.14], [-6.37, 0.24, 43.03], [-9.21, 2.16, 41.33], [-7.78, 0.35, 41.22], [-7.78, 4.2, 41.22], [-9.2, 6.24, 41.11], [-6.36, 0.47, 39.4], [-10.62, 6.13, 39.29], [-4.94, 6.12, 39.29], [-0.69, 0.24, 39.18], [-9.21, 6.01, 37.48], [-7.78, 4.2, 37.36], [-7.78, 0.35, 37.37], [-9.2, 2.39, 37.25], [-0.69, 0.47, 35.55], [-4.95, 6.13, 35.44], [-10.62, 6.12, 35.44], [-6.37, 0.24, 35.32], [-9.25, 2.21, 33.58], [-7.85, 0.39, 33.49], [-7.75, 4.18, 33.46], [-9.2, 6.21, 33.43], [-6.2, 0.49, 31.89], [-10.68, 5.98, 31.63], [-4.93, 6.04, 31.83], [-0.53, 0.28, 31.56], [-9.05, 5.88, 30.01], [-7.77, 4.05, 29.61], [-8.09, 0.31, 30.37], [-9.16, 2.28, 29.48]], "relaxed_positions_A": [[-5.78, 1.95, 6.55], [-4.01, 2.85, 6.8], [-1.24, 3.17, 7.73], [-2.86, 2.62, 8.09], [-2.79, 0.83, 8.37], [-5.61, 0.73, 8.31], [-1.41, 7.64, 9.25], [-4.19, 7.62, 9.24], [-3.33, 3.44, 9.56], [-5.65, 6.53, 9.7], [-2.81, 6.43, 9.62], [-2.91, 4.88, 10.46], [-5.55, 2.69, 10.44], [-4.23, 0.92, 10.79], [-1.41, 0.93, 10.79], [-1.45, 4.78, 11.48], [-4.29, 4.86, 11.57], [-5.74, 6.42, 11.84], [-2.81, 1.15, 11.87], [-2.85, 2.78, 12.5], [-5.68, 2.75, 12.63], [-4.2, 3.85, 13.18], [-1.48, 3.85, 13.18], [-2.84, 0.0, 13.18], [-5.68, 4.95, 13.74], [-2.84, 4.91, 13.89], [-2.84, 6.55, 14.5], [-5.68, 1.28, 14.52], [-4.26, 2.87, 14.85], [-1.42, 2.87, 14.85], [-1.42, 6.72, 15.57], [-4.26, 6.72, 15.57], [-5.68, 5.13, 15.9], [-2.84, 2.7, 15.92], [-2.84, 1.06, 16.53], [-5.68, 1.1, 16.68], [-1.48, 0.0, 17.24], [-4.2, 0.0, 17.24], [-2.84, 3.85, 17.24], [-5.68, 6.59, 17.79], [-2.84, 6.64, 17.94], [-2.84, 4.99, 18.55], [-5.68, 2.56, 18.57], [-4.26, 0.97, 18.9], [-1.42, 0.97, 18.9], [-1.42, 4.82, 19.62], [-4.26, 4.82, 19.62], [-5.68, 6.41, 19.95], [-2.84, 1.14, 19.97], [-2.84, 2.79, 20.58], [-5.68, 2.75, 20.73], [-4.2, 3.85, 21.29], [-1.48, 3.85, 21.29], [-2.84, 0.0, 21.29], [-5.69, 4.94, 21.89], [-2.84, 4.91, 21.97], [-2.87, 6.54, 22.6], [-5.62, 1.29, 22.65], [-4.24, 2.91, 22.99], [-1.4, 2.85, 22.92], [-1.45, 6.77, 23.67], [-4.27, 6.74, 23.68], [-5.8, 5.04, 24.05], [-2.79, 2.82, 24.03], [-2.86, 1.24, 24.83], [-5.69, 1.16, 24.8], [-1.48, 0.07, 25.22], [-4.25, 0.03, 25.23], [-2.49, 4.24, 24.99], [-5.73, 6.83, 26.03], [-2.85, 6.85, 26.12], [-2.84, 5.08, 26.47], [-1.61, 4.69, 27.7], [-4.37, 4.61, 27.15], [-5.72, 5.89, 27.99], [-0.1, 1.95, 6.55], [-9.68, 2.85, 6.8], [-6.92, 3.17, 7.73], [-8.54, 2.62, 8.09], [-8.47, 0.83, 8.37], [-11.28, 0.73, 8.31], [-7.09, 7.64, 9.25], [-9.86, 7.62, 9.24], [-9.0, 3.44, 9.56], [-11.33, 6.53, 9.7], [-8.49, 6.43, 9.62], [-8.59, 4.88, 10.46], [-11.23, 2.69, 10.44], [-9.91, 0.92, 10.79], [-7.08, 0.93, 10.79], [-7.12, 4.78, 11.48], [-9.97, 4.86, 11.57], [-0.06, 6.42, 11.84], [-8.49, 1.15, 11.87], [-8.52, 2.78, 12.5], [0.0, 2.75, 12.63], [-9.88, 3.85, 13.18], [-7.15, 3.85, 13.18], [-8.51, 0.0, 13.18], [0.0, 4.95, 13.74], [-8.51, 4.91, 13.89], [-8.51, 6.55, 14.5], [0.0, 1.28, 14.52], [-9.93, 2.87, 14.85], [-7.1, 2.87, 14.85], [-7.1, 6.72, 15.57], [-9.93, 6.72, 15.57], [0.0, 5.13, 15.9], [-8.51, 2.7, 15.92], [-8.51, 1.06, 16.53], [0.0, 1.1, 16.68], [-7.15, 0.0, 17.24], [-9.88, 0.0, 17.24], [-8.51, 3.85, 17.24], [0.0, 6.59, 17.79], [-8.51, 6.64, 17.94], [-8.51, 4.99, 18.55], [0.0, 2.56, 18.57], [-9.93, 0.97, 18.9], [-7.1, 0.97, 18.9], [-7.1, 4.82, 19.62], [-9.93, 4.82, 19.62], [0.0, 6.41, 19.95], [-8.51, 1.14, 19.97], [-8.51, 2.79, 20.58], [0.0, 2.75, 20.73], [-9.88, 3.85, 21.29], [-7.15, 3.85, 21.29], [-8.51, 0.0, 21.29], [-0.01, 4.95, 21.89], [-8.51, 4.91, 21.97], [-8.54, 6.54, 22.59], [-11.31, 1.3, 22.64], [-9.91, 2.9, 22.98], [-7.08, 2.84, 22.91], [-7.13, 6.76, 23.66], [-9.94, 6.74, 23.69], [-0.1, 5.05, 24.05], [-8.47, 2.81, 24.02], [-8.53, 1.23, 24.84], [-11.37, 1.17, 24.79], [-7.16, 0.05, 25.22], [-9.92, 0.04, 25.22], [-8.17, 4.25, 24.93], [-0.06, 6.88, 26.05], [-8.53, 6.84, 26.13], [-8.53, 5.03, 26.46], [-7.28, 4.57, 27.61], [-10.14, 4.62, 26.97], [-11.26, 5.96, 28.0], [-6.31, 4.3, 50.9], [-10.91, 2.32, 50.23], [-11.0, 6.01, 50.27], [-0.7, 4.03, 51.03], [-3.39, 6.01, 48.99], [-1.83, 4.24, 49.07], [-7.75, 4.28, 48.91], [-3.41, 2.49, 48.77], [-0.62, 4.31, 47.09], [-4.9, 2.3, 47.0], [-10.54, 2.27, 46.99], [-6.32, 4.11, 46.86], [-3.47, 2.18, 45.17], [-2.05, 0.37, 45.05], [-2.05, 4.21, 45.06], [-3.47, 6.25, 44.94], [-6.31, 4.33, 43.24], [-10.57, 2.29, 43.13], [-4.89, 2.29, 43.13], [-0.63, 4.1, 43.01], [-3.47, 6.02, 41.32], [-2.05, 4.21, 41.2], [-2.05, 0.36, 41.2], [-3.47, 2.4, 41.09], [-0.63, 4.33, 39.39], [-4.89, 2.29, 39.28], [-10.56, 2.29, 39.27], [-6.31, 4.1, 39.16], [-3.47, 2.18, 37.46], [-2.05, 0.37, 37.35], [-2.05, 4.21, 37.35], [-3.47, 6.25, 37.24], [-6.31, 4.33, 35.54], [-10.57, 2.29, 35.42], [-4.89, 2.29, 35.42], [-0.63, 4.1, 35.31], [-3.4, 6.0, 33.71], [-1.98, 4.2, 33.43], [-2.04, 0.38, 33.49], [-3.44, 2.42, 33.38], [-0.76, 4.36, 31.47], [-4.68, 2.29, 31.45], [-10.59, 2.45, 31.5], [-6.25, 4.02, 31.39], [-3.71, 2.04, 29.41], [-2.32, 0.63, 30.31], [-2.48, 4.06, 29.54], [-3.37, 6.35, 29.86], [-0.63, 0.45, 50.9], [-5.24, 6.17, 50.23], [-5.32, 2.16, 50.27], [-6.38, 0.19, 51.03], [-9.07, 2.17, 48.99], [-7.51, 0.39, 49.07], [-2.08, 0.43, 48.91], [-9.09, 6.34, 48.77], [-6.29, 0.47, 47.09], [-10.57, 6.15, 47.0], [-4.87, 6.12, 46.99], [-0.64, 0.26, 46.86], [-9.15, 6.02, 45.17], [-7.73, 4.21, 45.05], [-7.72, 0.36, 45.06], [-9.14, 2.4, 44.94], [-0.63, 0.48, 43.24], [-4.89, 6.14, 43.13], [-10.56, 6.13, 43.13], [-6.31, 0.25, 43.01], [-9.15, 2.18, 41.32], [-7.73, 0.37, 41.2], [-7.72, 4.21, 41.2], [-9.14, 6.25, 41.09], [-6.31, 0.48, 39.39], [-10.57, 6.14, 39.28], [-4.89, 6.13, 39.27], [-0.63, 0.25, 39.16], [-9.15, 6.02, 37.46], [-7.73, 4.21, 37.35], [-7.72, 0.36, 37.35], [-9.14, 2.4, 37.24], [-0.63, 0.48, 35.54], [-4.89, 6.14, 35.42], [-10.56, 6.13, 35.42], [-6.31, 0.25, 35.31], [-9.18, 2.21, 33.57], [-7.76, 0.39, 33.46], [-7.69, 4.19, 33.45], [-9.14, 6.22, 33.4], [-6.15, 0.52, 31.81], [-10.58, 6.09, 31.54], [-4.89, 6.07, 31.75], [-0.52, 0.29, 31.51], [-9.02, 5.88, 29.89], [-7.7, 4.03, 29.61], [-8.11, 0.31, 30.39], [-9.14, 2.29, 29.47]], "largest_force_eV_per_A": 0.079}, "run_times": ["structure search with the learned potential PET-MAD and D3 (246 atoms): 646 s on 16 vCPUs (AMD EPYC).", "r²SCAN+rVV10 potentials and edges of a bulk crystal in our DFT code, 2 runs (8 to 30 atoms): 5 to 7 s each on 16 vCPUs (AMD EPYC).", "HSE06 band edges of a bulk crystal in our DFT code (30 atoms): 16 s on 60 vCPUs (AMD EPYC).", "HSE06 band edges of a bulk crystal in our DFT code (8 atoms): 9 s on 16 vCPUs (AMD EPYC).", "r²SCAN+rVV10 relaxation of a slab in our DFT code, 3 runs (96 to 246 atoms): 81 to 4,095 s each on 16 vCPUs (AMD EPYC, Intel Xeon).", "r²SCAN+rVV10 single point of a slab in our DFT code, 3 runs (96 to 246 atoms): 65 to 566 s each on 16 vCPUs (AMD EPYC, Intel Xeon)."]}